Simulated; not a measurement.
{"formula": "Na4Pa3O10", "space_group": "I4/mmm", "property": "magnetic ground state among collinear orders", "method": {"name": "r²SCAN", "program": "dft", "known_error": "On compounds of Ce, Yb and the actinides in our tests, it told rightly whether a magnet has a net moment or is an antiferromagnet in 29 of 41, and gave moments to 30 of 43 that have no magnetic order. Its competing phases and elements may have used any of our builds. Put on one zero, their energies agreed within 0.13 meV per atom in nine of ten, but about one magnetic run in fifty ended in another state."}, "notes": ["The values leave out spin–orbit coupling.", "Few compounds of Pa have been made, so a missing competing phase is likelier than usual."], "caution": "Some of these results are doubtful; see the notes after them.", "structure": {"cell": {"a": 4.344, "c": 29.357}, "sites": [["Na", "4e", 0, 0, 0.2906], ["Na", "4e", 0, 0, 0.4232], ["Pa", "2a", 0, 0, 0], ["Pa", "4e", 0, 0, 0.147], ["O", "4c", 0, 0.5, 0], ["O", "4e", 0, 0, 0.073], ["O", "4e", 0, 0, 0.215], ["O", "8g", 0, 0.5, 0.1439]], "relaxed_in": "r²SCAN", "starting_structure": "a guess, made by putting other elements into a known structure and scaling its cell"}, "values": {"magnetic_order": "none", "kind_of_order_is_decided_in_this_method": true, "net_moment_μB_per_formula_unit": 0.0}, "ground_state": {"method": "r²SCAN", "program": "dft", "energy_above_hull_meV_per_atom": 165}, "notes_on_the_results": {"notes": ["The crystal's relaxation moved far from the starting structure.", "No moments survive from a start with parallel spins.", "By the formula's charges, its anions' p bands have holes, which r²SCAN tends to spread too far. A real crystal would probably trap those, on single anions or between two, and so have a gap.", "Spin–orbit coupling takes the ground state's density of states at the Fermi level from 0.45 to 0.28 per eV per atom."]}}